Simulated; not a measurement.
{"material": "P6/mmm HfB₂(11-20) on Pnma SrIn₂O₄(100)", "family": "metals on semiconductors and insulators", "design": {"substrate": "SrIn2O4", "film": "HfB2", "fit": 1}, "method": "One abrupt interface between two stoichiometric slabs in vacuum, at 0 K, with the film strained to the substrate. Indices are on the axes of each space group's standard setting. Each crystal was relaxed beforehand in r²SCAN+rVV10 in VASP. The learned potential PET-MAD ranked its faces and endings, and with D3 chose the arrangement, and but for magnetic metals and some other magnets set the film's thinning and inner displacements and each slab's far face, which DFT holds as they are. r²SCAN+rVV10 in our DFT code (PAW, 480 eV, dipole correction) relaxed up to 6 Å on each side of the interface, and the same atoms of each slab alone, for up to three pairs of endings. The values are those of the pair with the highest work of separation less the cost of its two cuts, which is the potential's less what the bare slabs gain in DFT. Band edges are those of the unstrained bulk crystals in HSE06, plus any spin–orbit shift from r²SCAN in VASP, lined up by the atoms' potentials in each slab's middle, and followed to the interface along any field there.", "check_against_measurements": {"summary": "The barriers were compared with published measurements on 249 pairs, whatever face was measured and with a pair's two barriers related by its measured gap, and were 0.45 eV off for electrons and 0.53 for holes (root mean square), with the largest misses on wide gaps. Their differences between two substrates under one metal beat predicting none, though for electrons only narrowly without the gaps of over 5 eV, but those between two metals on one substrate didn't: they were 0.44 eV off against 0.38, though 70% of those measured at 0.2 eV or more had the right sign. The works were compared with those of 62 pairs, mostly from liquid drops on ceramics or glass and then raised by 28% (the median by which the solid metals' calculated surface energies exceed their liquids' measured surface tensions), and were 0.76 J/m² too high on average, most of all on nitrides, SiC and diamond, and their differences were worse than predicting none (1.04 against 0.54 J/m²). The dipole is unchecked. Where two metals' barriers were calculated to differ by 0.65 eV or more, the measured difference was typically a third of that, so a ranking of metals is the calculation's, and may not hold in real contacts. The 25 electron barriers that were calculated at 0.6 eV or less, with 1.5 eV or more for holes, were 0.5 eV too low on average. About a fifth of the library was added after this comparison: most of its magnets, ordered alloys and semimetals, every crystal of over 24 atoms, and those with Pr, Nd or a noble gas. Eleven electron barriers with those metals, seven of them Cr's, were then 0.77 eV off, or 0.43 without Cr on BN, which was 2.2 eV too low. Three more were stopped unfinished.", "properties": {"electron barrier": {"bar": "missed, with an error in a change of substrate of 0.63 eV, against a bar of 0.40 and 1.31 for predicting no change", "least_change_taken_as_resolved": "0.65 eV"}, "hole barrier": {"bar": "missed, with an error in a change of substrate of 0.80 eV, against a bar of 0.40 and 1.71 for predicting no change", "least_change_taken_as_resolved": "0.8 eV"}}, "failed": {"a barrier's change between two metals on one substrate": "an error of 0.44 eV, against a bar of 0.40 and 0.38 for predicting no change", "work of separation": "an error in a change of 1.04 J/m², against a bar of 0.45 and 0.54 for predicting no change"}}, "known_limit": "Against measurements of liquid metals on crystals with a gap, this method's works of separation did worse than predicting no change. They are those of ideal, clean faces, and can be many times the measured ones, above all on diamond, SiC and nitrides.", "warnings": ["Only those faces of SrIn₂O₄ that have small cells were tried, so it may have one of lower energy.", "Nothing tests how far the two crystals would react in time, or whether this interface could be grown. Other faces, endings or oxygen contents can give very different values."], "caution": "Some of these results are doubtful; see the notes after them.", "substrate": {"formula": "SrIn2O4", "space_group": "Pnma", "lattice_lengths_A": [9.829, 3.275, 11.516], "face": "(100)", "cells_in_the_ending": 1, "outer_planes_before_relaxing": "O, In₂O at 0.4 Å, O at 1.0 Å, O at 1.4 Å", "on_the_relaxed_bare_face": "each element's outermost atom lies at a depth of 0.0 Å for O, 0.4 Å for In and 3.5 Å for Sr", "hse06_gap_eV": 3.49, "r2scan_rvv10_gap_without_spin_orbit_coupling_eV": 2.58, "spin_orbit_coupling_included": true, "bare_ionisation_energy_eV": 7.35, "bare_electron_affinity_eV": 3.86}, "film": {"formula": "HfB2", "space_group": "P6/mmm", "lattice_lengths_A": [3.133, 3.133, 3.475], "face": "(11-20)", "cells_in_the_ending": 1, "outer_planes_before_relaxing": "HfB₂, HfB₂ at 1.6 Å", "on_the_relaxed_bare_face": "each element's outermost atom lies at a depth of 0.0 Å for Hf and 0.1 Å for B", "note": "The lattice lengths are the unstrained crystal's, and the bare levels the strained film's.", "bare_work_function_eV": 4.67}, "fit": "4 cells of HfB₂(11-20) on 2 of SrIn₂O₄(100), with [1-101] along [010], in 75.4 Å² and 208 atoms; the film is strained by +5.0% and −4.7% in the plane and +0.5% along its normal", "values": {"electron_barrier_eV": 0.3, "hole_barrier_eV": 3.19, "work_of_separation_J_per_m2": 3.14, "shortest_distance_across_A": 1.44, "interface_dipole_eV": 0.51}, "standard_errors": {}, "definitions": {"electron_barrier_eV": "The substrate's conduction edge less the Fermi level.", "hole_barrier_eV": "The Fermi level less the substrate's valence edge.", "work_of_separation_J_per_m2": "The energy to part the interface into two relaxed slabs, with the film still strained.", "shortest_distance_across_A": "The shortest distance between an atom of the substrate and one of the film.", "interface_dipole_eV": "How far joining raises the film's levels against the substrate's, from where a common vacuum level puts them."}, "search": ["the learned potential PET-MAD, with D3's dispersion, relaxed 30 placings of 3 pairs of endings, and has a work of separation of 3.15 J/m² for this one", "SrIn₂O₄ ends, before relaxing and in one cell of its face, in O, In₂O at 0.4 Å, O at 1.0 Å, O at 1.4 Å", "HfB₂ ends, before relaxing and in one cell of its face, in HfB₂, HfB₂ at 1.6 Å"], "other_endings": ["in the same DFT with SrIn₂O₄ ending in O, Sr₂ at 0.4 Å, O at 0.8 Å, O at 1.7 Å, which ranks 1.09 J/m² behind: electron barrier 0.04 eV, hole barrier 3.45 eV, dipole +3.02 eV and work of separation 2.04 J/m², with a bare ionisation energy of 5.09 eV for SrIn₂O₄ and B–O nearest across (its joined cell's furthest atom, of Sr, moved 1.72 Å; less sure, for charge in r²SCAN's own bands, states deep in a bare slab's gap, a rearranged joined cell and the start of a reaction or of mixing)"], "bonding": "shortest distance across 1.44 Å (B–O, the film's atom first); contacts within 1.17 times their covalent radii and 0.7 Å of both atoms' shortest: B–O 2.7 per nm² at 1.44–1.46 Å, Hf–O 1.3 per nm² at 2.01 Å, B–In 5.3 per nm² at 2.41–2.59 Å, Hf–In 5.3 per nm² at 2.88–2.94 Å", "structure": {"cell_A": [[6.55, 0.0, 0.0], [0.0, 11.516, 0.0], [0.0, 0.0, 44.8]], "symbols": "O Sr Sr O O In O In O O In O In O O Sr Sr O O In O In O O In O In O O Sr Sr O O In O In O O In O In O O Sr Sr O O In O In O O In O In O O Sr Sr O O In O In O O In O In O O Sr Sr O O In O In O O In O In O O Sr Sr O O In O In O O In O In O O Sr Sr O O In O In O O In O In O Hf B B Hf B B Hf B B Hf B B Hf B B Hf B B Hf B B Hf B B Hf B B Hf B B Hf B B Hf B B Hf B B Hf B B Hf B B Hf B B Hf B B Hf B B Hf B B Hf B B Hf B B Hf B B Hf B B Hf B B Hf B B Hf B B Hf B B Hf B B Hf B B Hf B B Hf B B Hf B B", "substrate_atoms": 112, "positions_from_the_learned_potential_A": [[2.46, 7.84, 6.66], [0.82, 9.39, 6.87], [2.46, 3.89, 7.16], [0.82, 2.05, 7.39], [0.82, 5.4, 8.12], [2.45, 6.97, 8.52], [2.46, 10.64, 8.45], [2.46, 1.25, 8.64], [0.82, 8.21, 9.25], [2.46, 3.24, 9.62], [0.82, 10.22, 10.01], [0.82, 0.82, 10.13], [0.82, 4.53, 10.17], [2.46, 5.98, 10.51], [2.46, 9.62, 11.38], [0.82, 7.52, 11.74], [2.46, 1.76, 11.85], [0.82, 3.83, 12.22], [0.82, 0.24, 13.06], [2.46, 10.29, 13.45], [2.46, 6.62, 13.46], [2.46, 4.48, 13.57], [0.82, 9.01, 14.03], [2.46, 2.5, 14.47], [0.82, 7.04, 14.94], [0.82, 4.9, 15.05], [0.82, 1.22, 15.05], [2.46, 11.28, 15.45], [2.46, 7.68, 16.29], [0.82, 9.76, 16.65], [2.46, 4.0, 16.77], [0.82, 1.93, 17.13], [0.82, 5.52, 17.97], [2.46, 6.98, 18.37], [2.46, 10.66, 18.37], [2.46, 1.28, 18.48], [0.82, 8.26, 18.95], [2.46, 3.25, 19.39], [0.82, 10.24, 19.85], [0.82, 0.86, 19.96], [0.82, 4.53, 19.97], [2.45, 6.02, 20.39], [2.45, 9.71, 21.24], [0.83, 7.52, 21.59], [2.45, 1.75, 21.63], [0.84, 3.79, 21.96], [0.79, 0.17, 23.25], [2.46, 10.27, 23.36], [2.53, 6.66, 23.43], [2.45, 4.49, 23.37], [0.86, 8.95, 23.77], [2.42, 2.41, 24.0], [0.85, 6.98, 24.84], [0.82, 4.86, 24.6], [0.73, 1.63, 24.91], [2.57, 11.15, 25.99], [5.73, 7.84, 6.66], [4.09, 9.39, 6.87], [5.73, 3.89, 7.16], [4.09, 2.05, 7.39], [4.09, 5.4, 8.12], [5.73, 6.97, 8.52], [5.73, 10.64, 8.45], [5.73, 1.25, 8.64], [4.09, 8.21, 9.25], [5.73, 3.24, 9.62], [4.09, 10.22, 10.01], [4.09, 0.82, 10.13], [4.09, 4.53, 10.17], [5.73, 5.98, 10.51], [5.73, 9.62, 11.38], [4.09, 7.52, 11.74], [5.73, 1.76, 11.85], [4.09, 3.83, 12.22], [4.09, 0.24, 13.06], [5.73, 10.29, 13.45], [5.73, 6.62, 13.46], [5.73, 4.48, 13.57], [4.09, 9.01, 14.03], [5.73, 2.5, 14.47], [4.09, 7.04, 14.94], [4.09, 4.9, 15.05], [4.09, 1.22, 15.05], [5.73, 11.28, 15.45], [5.73, 7.68, 16.29], [4.09, 9.76, 16.65], [5.73, 4.0, 16.77], [4.09, 1.93, 17.13], [4.09, 5.52, 17.97], [5.73, 6.98, 18.37], [5.73, 10.66, 18.37], [5.73, 1.28, 18.48], [4.09, 8.26, 18.95], [5.73, 3.25, 19.39], [4.09, 10.24, 19.85], [4.09, 0.86, 19.96], [4.09, 4.53, 19.97], [5.73, 6.01, 20.38], [5.74, 9.67, 21.24], [4.08, 7.52, 21.54], [5.74, 1.72, 21.62], [4.08, 3.87, 22.04], [4.14, 0.19, 23.28], [5.74, 10.17, 23.37], [5.67, 6.66, 23.29], [5.76, 4.53, 23.31], [4.06, 8.96, 23.7], [5.74, 2.48, 23.89], [4.13, 7.12, 24.78], [4.1, 4.66, 24.88], [4.15, 1.67, 24.87], [5.68, 9.49, 26.04], [3.29, 8.86, 38.14], [2.45, 11.28, 38.06], [5.77, 9.32, 38.06], [0.84, 10.3, 36.54], [4.94, 9.82, 36.54], [3.29, 10.79, 36.54], [3.29, 8.87, 34.97], [2.49, 11.26, 34.95], [5.74, 9.36, 34.95], [0.84, 10.31, 33.38], [4.94, 9.82, 33.38], [3.28, 10.79, 33.38], [3.29, 8.86, 31.82], [2.48, 11.26, 31.82], [5.74, 9.35, 31.82], [0.84, 10.3, 30.25], [4.94, 9.82, 30.26], [3.28, 10.79, 30.25], [3.27, 8.85, 28.69], [2.5, 11.24, 28.7], [5.72, 9.37, 28.71], [0.85, 10.29, 27.02], [4.9, 9.87, 27.18], [3.33, 10.75, 27.17], [4.93, 0.23, 38.14], [4.09, 2.65, 38.06], [0.86, 0.69, 38.06], [2.48, 1.67, 36.54], [0.03, 1.18, 36.54], [4.92, 2.15, 36.54], [4.93, 0.23, 34.97], [4.13, 2.62, 34.95], [0.82, 0.72, 34.95], [2.48, 1.67, 33.38], [0.03, 1.18, 33.38], [4.92, 2.15, 33.38], [4.93, 0.23, 31.82], [4.12, 2.63, 31.81], [0.83, 0.71, 31.82], [2.47, 1.68, 30.25], [0.03, 1.18, 30.25], [4.92, 2.16, 30.24], [4.94, 0.24, 28.71], [4.1, 2.63, 28.64], [0.84, 0.69, 28.64], [2.46, 1.65, 27.2], [6.51, 1.21, 27.13], [4.92, 2.07, 27.14], [0.02, 3.11, 38.14], [5.73, 5.53, 38.06], [2.5, 3.57, 38.06], [4.11, 4.55, 36.54], [1.66, 4.06, 36.54], [0.01, 5.03, 36.54], [0.02, 3.11, 34.97], [5.76, 5.5, 34.95], [2.46, 3.6, 34.95], [4.11, 4.55, 33.38], [1.67, 4.06, 33.38], [0.01, 5.03, 33.38], [0.02, 3.11, 31.82], [5.76, 5.5, 31.82], [2.47, 3.6, 31.82], [4.11, 4.55, 30.23], [1.67, 4.06, 30.26], [0.0, 5.04, 30.25], [0.0, 3.12, 28.66], [5.75, 5.51, 28.65], [2.47, 3.6, 28.68], [4.11, 4.56, 26.86], [1.61, 4.07, 27.22], [0.08, 5.01, 27.2], [1.66, 5.99, 38.14], [0.81, 8.4, 38.06], [4.14, 6.45, 38.06], [5.75, 7.43, 36.54], [3.3, 6.94, 36.54], [1.65, 7.91, 36.54], [1.66, 5.99, 34.97], [0.85, 8.38, 34.95], [4.1, 6.48, 34.95], [5.75, 7.43, 33.38], [3.3, 6.94, 33.38], [1.65, 7.91, 33.38], [1.66, 5.99, 31.82], [0.85, 8.38, 31.82], [4.1, 6.47, 31.81], [5.75, 7.42, 30.25], [3.31, 6.93, 30.24], [1.64, 7.91, 30.25], [1.67, 5.97, 28.66], [0.84, 8.39, 28.65], [4.13, 6.47, 28.63], [5.76, 7.49, 27.16], [3.28, 7.03, 27.13], [1.69, 7.86, 27.12]], "relaxed_positions_A": [[2.46, 7.84, 6.66], [0.82, 9.39, 6.87], [2.46, 3.89, 7.16], [0.82, 2.05, 7.39], [0.82, 5.4, 8.12], [2.45, 6.97, 8.52], [2.46, 10.64, 8.45], [2.46, 1.25, 8.64], [0.82, 8.21, 9.25], [2.46, 3.24, 9.62], [0.82, 10.22, 10.01], [0.82, 0.82, 10.13], [0.82, 4.53, 10.17], [2.46, 5.98, 10.51], [2.46, 9.62, 11.38], [0.82, 7.52, 11.74], [2.46, 1.76, 11.85], [0.82, 3.83, 12.22], [0.82, 0.24, 13.06], [2.46, 10.29, 13.45], [2.46, 6.62, 13.46], [2.46, 4.48, 13.57], [0.82, 9.01, 14.03], [2.46, 2.5, 14.47], [0.82, 7.04, 14.94], [0.82, 4.9, 15.05], [0.82, 1.22, 15.05], [2.46, 11.28, 15.45], [2.46, 7.68, 16.29], [0.82, 9.76, 16.65], [2.46, 4.0, 16.77], [0.82, 1.93, 17.13], [0.82, 5.52, 17.97], [2.46, 6.98, 18.37], [2.46, 10.66, 18.37], [2.46, 1.28, 18.48], [0.82, 8.26, 18.95], [2.46, 3.25, 19.39], [0.82, 10.24, 19.85], [0.82, 0.86, 19.96], [0.82, 4.53, 19.97], [2.45, 6.02, 20.37], [2.46, 9.72, 21.23], [0.82, 7.52, 21.6], [2.45, 1.75, 21.64], [0.83, 3.78, 21.94], [0.79, 0.17, 23.25], [2.47, 10.28, 23.38], [2.53, 6.66, 23.39], [2.45, 4.49, 23.37], [0.87, 8.96, 23.77], [2.42, 2.41, 23.96], [0.87, 6.99, 24.85], [0.82, 4.89, 24.58], [0.74, 1.66, 24.91], [2.57, 11.16, 25.99], [5.73, 7.84, 6.66], [4.09, 9.39, 6.87], [5.73, 3.89, 7.16], [4.09, 2.05, 7.39], [4.09, 5.4, 8.12], [5.73, 6.97, 8.52], [5.73, 10.64, 8.45], [5.73, 1.25, 8.64], [4.09, 8.21, 9.25], [5.73, 3.24, 9.62], [4.09, 10.22, 10.01], [4.09, 0.82, 10.13], [4.09, 4.53, 10.17], [5.73, 5.98, 10.51], [5.73, 9.62, 11.38], [4.09, 7.52, 11.74], [5.73, 1.76, 11.85], [4.09, 3.83, 12.22], [4.09, 0.24, 13.06], [5.73, 10.29, 13.45], [5.73, 6.62, 13.46], [5.73, 4.48, 13.57], [4.09, 9.01, 14.03], [5.73, 2.5, 14.47], [4.09, 7.04, 14.94], [4.09, 4.9, 15.05], [4.09, 1.22, 15.05], [5.73, 11.28, 15.45], [5.73, 7.68, 16.29], [4.09, 9.76, 16.65], [5.73, 4.0, 16.77], [4.09, 1.93, 17.13], [4.09, 5.52, 17.97], [5.73, 6.98, 18.37], [5.73, 10.66, 18.37], [5.73, 1.28, 18.48], [4.09, 8.26, 18.95], [5.73, 3.25, 19.39], [4.09, 10.24, 19.85], [4.09, 0.86, 19.96], [4.09, 4.53, 19.97], [5.73, 6.02, 20.36], [5.73, 9.67, 21.23], [4.08, 7.53, 21.55], [5.74, 1.72, 21.63], [4.08, 3.87, 22.02], [4.15, 0.21, 23.3], [5.74, 10.18, 23.38], [5.67, 6.68, 23.28], [5.75, 4.54, 23.32], [4.06, 8.97, 23.7], [5.75, 2.5, 23.89], [4.13, 7.11, 24.77], [4.1, 4.68, 24.86], [4.14, 1.74, 24.88], [5.67, 9.49, 26.03], [3.29, 8.86, 38.17], [2.45, 11.28, 38.09], [5.77, 9.32, 38.09], [0.84, 10.3, 36.57], [4.94, 9.82, 36.58], [3.29, 10.79, 36.58], [3.29, 8.86, 35.01], [2.49, 11.25, 34.99], [5.73, 9.35, 34.99], [0.84, 10.3, 33.42], [4.94, 9.82, 33.42], [3.28, 10.79, 33.42], [3.29, 8.86, 31.85], [2.49, 11.26, 31.84], [5.73, 9.35, 31.84], [0.84, 10.3, 30.29], [4.94, 9.82, 30.27], [3.27, 10.79, 30.27], [3.29, 8.86, 28.69], [2.49, 11.24, 28.7], [5.73, 9.37, 28.71], [0.85, 10.28, 27.03], [4.89, 9.88, 27.17], [3.33, 10.74, 27.16], [4.93, 0.23, 38.17], [4.09, 2.64, 38.09], [0.86, 0.69, 38.09], [2.47, 1.67, 36.57], [0.02, 1.18, 36.58], [4.92, 2.15, 36.58], [4.93, 0.23, 35.01], [4.13, 2.62, 34.99], [0.82, 0.72, 34.99], [2.47, 1.67, 33.42], [0.03, 1.18, 33.42], [4.92, 2.15, 33.42], [4.93, 0.23, 31.85], [4.13, 2.63, 31.84], [0.82, 0.72, 31.84], [2.47, 1.67, 30.28], [0.03, 1.18, 30.26], [4.92, 2.16, 30.26], [4.93, 0.24, 28.71], [4.1, 2.63, 28.66], [0.82, 0.69, 28.67], [2.46, 1.63, 27.22], [6.52, 1.21, 27.15], [4.91, 2.06, 27.16], [0.02, 3.1, 38.17], [5.73, 5.52, 38.09], [2.5, 3.56, 38.09], [4.11, 4.54, 36.57], [1.66, 4.06, 36.58], [0.01, 5.03, 36.58], [0.02, 3.11, 35.01], [5.76, 5.5, 34.99], [2.46, 3.6, 34.99], [4.11, 4.55, 33.42], [1.66, 4.06, 33.42], [0.01, 5.03, 33.42], [0.01, 3.11, 31.84], [5.76, 5.49, 31.84], [2.46, 3.6, 31.85], [4.11, 4.55, 30.26], [1.68, 4.06, 30.27], [-0.0, 5.03, 30.27], [0.0, 3.1, 28.65], [5.75, 5.5, 28.66], [2.47, 3.6, 28.69], [4.1, 4.56, 26.87], [1.63, 4.07, 27.21], [0.09, 5.01, 27.21], [1.65, 5.98, 38.17], [0.81, 8.4, 38.09], [4.14, 6.44, 38.09], [5.75, 7.42, 36.57], [3.3, 6.94, 36.58], [1.65, 7.91, 36.58], [1.65, 5.99, 35.01], [0.85, 8.37, 34.99], [4.1, 6.47, 34.99], [5.75, 7.42, 33.42], [3.3, 6.94, 33.42], [1.65, 7.91, 33.42], [1.66, 5.99, 31.84], [0.85, 8.37, 31.84], [4.1, 6.47, 31.84], [5.75, 7.42, 30.27], [3.31, 6.93, 30.26], [1.64, 7.91, 30.27], [1.68, 5.98, 28.66], [0.85, 8.39, 28.67], [4.12, 6.46, 28.64], [5.77, 7.5, 27.18], [3.29, 7.03, 27.14], [1.7, 7.85, 27.14]], "largest_force_eV_per_A": 0.07}, "notes_on_the_results": {"warnings": ["The joined cell has rearranged, moving an atom of O in SrIn₂O₄ by 1.9 Å, and another search could end elsewhere.", "The crystals have begun to react or mix, and the values include that. These atoms have lost at least half of their shortest bonds to their own crystal, and are bonded to the other: 1 O of SrIn₂O₄ (from In to B)."]}, "run_times": ["structure search with the learned potential PET-MAD and D3 (208 atoms): 404 s on 16 vCPUs (AMD EPYC).", "r²SCAN+rVV10 potentials and edges of a bulk crystal in our DFT code (28 atoms): 10 s on 16 vCPUs (AMD EPYC).", "HSE06 band edges of a bulk crystal in our DFT code (28 atoms): 8 s on 60 vCPUs (AMD EPYC).", "r²SCAN+rVV10 relaxation of a slab in our DFT code, 5 runs (96 to 208 atoms): 110 to 835 s each on 16 vCPUs (AMD EPYC).", "r²SCAN+rVV10 single point of a slab in our DFT code, 2 runs (208 atoms): 368 to 863 s each on 60 vCPUs (AMD EPYC, Intel Xeon).", "r²SCAN+rVV10 single point of a slab in our DFT code, 3 runs (96 to 112 atoms): 158 to 235 s each on 16 vCPUs (AMD EPYC)."]}